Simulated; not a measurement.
{"formula": "In3AlSb4", "space_group": "I-42m", "property": "phonon spectrum", "method": {"name": "harmonic phonons by finite displacements in r²SCAN+rVV10", "program": "The DFT code for the forces and phonopy 4.13 for the interpolation, with our own scripts for the force constants and sums", "known_error": "In our tests of r²SCAN on insulators without moments, the highest optical frequency at Γ, without any longitudinal shift, was typically 1.3% from the measured one (91 crystals) and the entropy at 298 K 1.2% (62), with nine in ten within about 6 and 4%, but one soft polar mode was 30% too low."}, "notes": ["The force constants are from frozen waves at 4 distinct wavevectors, on a superlattice that is at least 12 Å across.", "The LO–TO splitting is from Born charges and ε∞ found by perturbation theory with r²SCAN.", "The optical frequencies at Γ are without the shift of the longitudinal modes.", "The sums over the modes are given whether or not the crystal survives to each temperature, and leave out anharmonicity and thermal expansion.", "An instability between the calculated wavevectors could be missed, as could a weak one to a uniform strain.", "The Debye temperature is that of a Debye spectrum with the same mean frequency, and can lie far from the usual one, which rests on the sound waves.", "The dispersion's lines are in the reciprocal axes of the conventional cell, and run from Γ up to the wave that doubles the primitive cell. A point with * is interpolated, which is least sure for the lowest branches, and can make a real mode imaginary. At ζ = 0 the longitudinal modes have their shift for that direction.", "Wavevectors q are in the reciprocal axes of the conventional cell.", "The values leave out spin–orbit coupling.", "The remaining notes are on the crystal's structure and ground state.", "Without spin–orbit coupling, a narrow gap in r²SCAN+rVV10 of a compound of Sb, Te, Hg or Tl can be too wide as well as too narrow.", "With spin–orbit coupling a gap in r²SCAN+rVV10 is usually too narrow, so it needn't be nearer the real one than the gap without."], "structure": {"cell": {"a": 6.425, "c": 12.845}, "sites": [["In", "2a", 0, 0, 0], ["In", "4d", 0, 0.5, 0.25], ["Al", "2b", 0, 0, 0.5], ["Sb", "8i", 0.2395, 0.2395, 0.3792]], "relaxed_in": "r²SCAN+rVV10", "starting_structure": "a guess, made by putting other elements into another crystal's structure, and relaxing or resizing it with learned potentials"}, "values": {"has_imaginary_modes": false, "highest_frequency_cm-1": 309, "optical_frequencies_at_gamma_cm-1": [43, 43, 55, 66, 69, 69, 134, 134, 149, 150, 150, 165, 173, 173, 176, 177, 177, 185, 295, 295, 305], "highest_longitudinal_frequency_at_gamma_cm-1": 309, "frequencies_at_zone_boundary_cm-1": {"q = (1/2, 1/2, 0)": [34, 34, 37, 38, 42, 49, 63, 66, 109, 114, 135, 140, 163, 166, 166, 167, 174, 175, 177, 178, 185, 295, 304, 308], "q = (0, 0, 1)": [39, 39, 39, 40, 40, 49, 52, 52, 86, 99, 147, 148, 164, 164, 171, 173, 173, 174, 174, 178, 187, 299, 299, 309], "q = (1/2, 0, 1/2)": [42, 46, 49, 49, 53, 59, 69, 70, 92, 101, 124, 130, 153, 158, 169, 174, 174, 176, 177, 183, 183, 294, 299, 300]}, "dispersion_cm-1": {"(ζ, 0, 0)": {"ζ = 0": [0, 0, 0, 43, 43, 55, 66, 69, 69, 134, 134, 149, 150, 151, 165, 173, 173, 176, 177, 184, 185, 295, 300, 305], "ζ = 1/4*": [25, 30, 43, 47, 52, 53, 60, 68, 73, 125, 128, 142, 153, 159, 160, 171, 176, 177, 177, 184, 185, 296, 300, 300], "ζ = 1/2*": [41, 45, 46, 49, 55, 62, 67, 71, 88, 110, 115, 134, 150, 163, 168, 171, 176, 177, 177, 182, 183, 294, 299, 300], "ζ = 3/4*": [42, 44, 45, 46, 48, 55, 57, 60, 91, 102, 128, 140, 158, 169, 172, 173, 175, 176, 177, 178, 181, 299, 300, 302], "ζ = 1": [39, 39, 39, 40, 40, 49, 52, 52, 86, 99, 147, 148, 164, 164, 171, 173, 173, 174, 174, 178, 187, 299, 299, 309]}, "(ζ, ζ, 0)": {"ζ = 0": [0, 0, 0, 43, 43, 55, 66, 69, 69, 134, 134, 149, 150, 151, 165, 173, 173, 176, 177, 184, 185, 295, 300, 305], "ζ = 1/8*": [15, 21, 34, 44, 50, 53, 61, 67, 73, 129, 131, 145, 154, 155, 162, 173, 173, 177, 177, 184, 185, 296, 300, 302], "ζ = 1/4*": [28, 40, 43, 49, 50, 59, 60, 62, 76, 126, 131, 137, 156, 159, 160, 172, 174, 176, 178, 184, 184, 298, 299, 300], "ζ = 3/8*": [36, 38, 40, 43, 48, 50, 58, 68, 93, 126, 131, 136, 158, 164, 164, 172, 174, 175, 175, 181, 184, 296, 302, 304], "ζ = 1/2": [34, 34, 37, 38, 42, 49, 63, 66, 109, 114, 135, 140, 163, 166, 166, 167, 174, 175, 177, 178, 185, 295, 304, 308]}, "(0, 0, ζ)": {"ζ = 0": [0, 0, 0, 43, 43, 55, 67, 69, 69, 134, 134, 149, 150, 150, 165, 173, 173, 177, 177, 184, 185, 295, 295, 309], "ζ = 1/4*": [13, 13, 24, 44, 44, 53, 65, 66, 66, 136, 136, 142, 152, 152, 168, 173, 173, 177, 177, 184, 184, 296, 296, 309], "ζ = 1/2*": [25, 25, 44, 44, 45, 47, 59, 59, 61, 129, 141, 141, 157, 157, 172, 173, 173, 176, 176, 182, 185, 297, 297, 309], "ζ = 3/4*": [34, 34, 41, 42, 42, 51, 54, 54, 71, 112, 145, 146, 162, 162, 172, 173, 173, 175, 175, 179, 186, 299, 299, 309], "ζ = 1": [39, 39, 39, 40, 40, 49, 52, 52, 86, 99, 147, 148, 164, 164, 171, 173, 173, 174, 174, 178, 187, 299, 299, 309]}}, "density_of_states": {"bin_width_cm-1": 20, "percent_of_modes": [0, 6, 20, 8, 2, 4, 9, 5, 26, 7, 0, 0, 0, 0, 8, 5]}, "mean_frequency_cm-1": 138, "mean_frequency_by_element_cm-1": {"In": 115, "Al": 271, "Sb": 122}, "debye_temperature_of_the_mean_frequency_K": 265, "widest_gap_cm-1": 107, "branch_groups": [{"branches": 21, "range_cm-1": [0, 187], "kinetic_energy_percent": {"Sb": 55, "In": 43}}, {"branches": 3, "range_cm-1": [294, 309], "kinetic_energy_percent": {"Al": 87, "Sb": 13}}], "zero_point_energy_meV_per_atom": 25.7, "vibrational_free_energy_meV_per_atom": {"50 K": 24, "100 K": 18, "200 K": -8, "298 K": -45, "600 K": -202, "1000 K": -470}, "vibrational_entropy_J_per_K_mol_atoms": {"50 K": 7.5, "100 K": 17.3, "200 K": 31.5, "298 K": 40.8, "600 K": 57.8, "1000 K": 70.4}, "isochoric_heat_capacity_J_per_K_mol_atoms": {"50 K": 10.5, "100 K": 17.8, "200 K": 22.5, "298 K": 23.8, "600 K": 24.6, "1000 K": 24.8}, "isochoric_specific_heat_at_298_K_J_per_g_K": 0.222, "mean_on_site_force_constant_N_per_m": {"In": 113, "Al": 125, "Sb": 135}, "rms_displacement_along_one_axis_at_298_K_Å": {"In": 0.123, "Al": 0.115, "Sb": 0.112}, "rms_displacement_along_one_axis_at_0_K_Å": {"In": 0.043, "Al": 0.055, "Sb": 0.04}, "rms_displacement_by_axis_at_298_K_Å": {"In": {"c": 0.123, "perpendicular to c": 0.123}, "Al": {"c": 0.114, "perpendicular to c": 0.116}, "Sb": {"c": 0.111, "perpendicular to c": 0.112}}}, "ground_state": {"method": "r²SCAN+rVV10", "program": "dft", "energy_above_hull_meV_per_atom": 1, "magnetic_order": "none"}, "notes_on_the_results": {"notes": ["The zone's boundary is listed only where a wave doubles the cell. The softest mode there has 52% of its kinetic energy on In and 48% on Sb, and moves the atoms mostly perpendicular to c."]}, "run_times": {"this_property": ["r²SCAN+rVV10 single point (8 atoms, 256 k-points): 18 s on 4 vCPUs (AMD EPYC).", "r²SCAN+rVV10 single point, 34 runs: from 12 s (8 atoms, 256 k-points) to 50 s (16 atoms, 128 k-points) on 16 vCPUs (AMD EPYC), summing to 19 min.", "r²SCAN DFPT permittivity and Born charges with their ground state (8 atoms, 147 k-points, further k-points of its own for the field's response): 44 s on 16 vCPUs (AMD EPYC).", "phonopy, phonon spectrum and thermal properties from given force constants (8 atoms): 2 s on 4 vCPUs (AMD EPYC).", "phonopy, phonon density of states from given force constants (8 atoms): 1 s on 4 vCPUs (AMD EPYC).", "phonopy, phonon dispersion from given force constants (8 atoms): 1 s on 4 vCPUs (AMD EPYC).", "Together these used 5.4 vCPU-hours."]}}